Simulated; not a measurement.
{"series": "Single impacts of H on GaN(0001), with three Cl for every four top Ga atoms, along the normal, aimed at a point 0.1 Å from the highest Ga atom", "what_changes": "the impact's energy", "about": "These values are gathered from the members' own records, and the series may have further members that aren't given here. A pair of members is compared in the methods that have both. The methods disagree on it if two put it in opposite orders, each by more than any stated margin, and it's otherwise too close to tell if one is within that margin. Signs are counted likewise. A percentage is null where the mean size is within the margin. Agreement between methods doesn't show that they're right.", "quantities": [{"quantity": "the share of its energy that the projectile takes away, in %", "methods_and_checks": ["Each value is from one trajectory of a neutral atom into a slab at rest, by Born–Oppenheimer dynamics in VASP in the functional that is named. It hasn't been checked against measurements. The periodic cells are small, which can change what leaves and the damage. Such cells were tested against much larger ones with Ar, on a learned potential. Where either cell lost an atom off its top, both lost as many in about 70%. The counts of broken bonds differed by 28% of their mean. Bonds are judged by distance."], "members": [{"member": "5 eV", "note": "In r²SCAN: The H is reflected, and keeps 4.59 eV (91.8% of its energy). Nothing else leaves within 88 fs. No bond is left broken or new.", "r²SCAN": 91.8}, {"member": "25 eV", "note": "In r²SCAN: The H is reflected, and keeps 23.57 eV (94.3% of its energy). Nothing else leaves within 89 fs. No bond is left broken or new. Its own record lists a doubt.", "r²SCAN": 94.3}]}, {"quantity": "the projectile's greatest depth beneath the host's highest atom, in Å", "methods_and_checks": ["Each value is from one trajectory of a neutral atom into a slab at rest, by Born–Oppenheimer dynamics in VASP in the functional that is named. It hasn't been checked against measurements."], "members": [{"member": "5 eV", "r²SCAN": -1.04}, {"member": "25 eV", "note": "Its own record lists a doubt.", "r²SCAN": -0.74}]}, {"quantity": "the greatest kinetic energy of any of the slab's atoms, in eV", "methods_and_checks": ["Each value is from one trajectory of a neutral atom into a slab at rest, by Born–Oppenheimer dynamics in VASP in the functional that is named. It hasn't been checked against measurements."], "members": [{"member": "5 eV", "r²SCAN": 0.3}, {"member": "25 eV", "note": "Its own record lists a doubt.", "r²SCAN": 1.48}]}, {"quantity": "the potential energy at the step with the greatest force on the projectile, in eV", "methods_and_checks": ["Single points in VASP on structures from one r²SCAN trajectory for each member, counted from the slab at rest and the projectile far away. All the methods share those structures, and what an impact leaves is partly chance, so their agreement doesn't make a jump between members a trend. No such energy has been checked against a measurement."], "members": [{"member": "5 eV", "r²SCAN": 4.71, "r²SCAN+rVV10": 4.67, "PBEsol": 4.42, "RPBE": 4.92}, {"member": "25 eV", "note": "Its own record lists a doubt.", "r²SCAN": 24.46, "r²SCAN+rVV10": 24.42, "PBEsol": 24.12, "RPBE": 24.69}], "agreement": {"margin": 0.2, "all methods": {"on_each_member's_sign": {"agree": 2, "disagree": 0}, "on_each_pair's_order": {"agree": 1, "disagree": 0}}, "r²SCAN+rVV10 against r²SCAN": {"on_each_member's_sign": {"agree": 2, "disagree": 0}, "on_each_pair's_order": {"agree": 1, "disagree": 0}, "mean_difference": -0.04, "mean_absolute_difference_as_percent_of_the_mean_size": 0.3, "mean_absolute_difference_in_changes_between_members_as_percent_of_their_mean_size": 0.0}, "PBEsol against r²SCAN": {"on_each_member's_sign": {"agree": 2, "disagree": 0}, "on_each_pair's_order": {"agree": 1, "disagree": 0}, "mean_difference": -0.315, "mean_absolute_difference_as_percent_of_the_mean_size": 2.2, "mean_absolute_difference_in_changes_between_members_as_percent_of_their_mean_size": 0.3}, "RPBE against r²SCAN": {"on_each_member's_sign": {"agree": 2, "disagree": 0}, "on_each_pair's_order": {"agree": 1, "disagree": 0}, "mean_difference": 0.22, "mean_absolute_difference_as_percent_of_the_mean_size": 1.5, "mean_absolute_difference_in_changes_between_members_as_percent_of_their_mean_size": 0.1}}}]}